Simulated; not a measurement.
{"property": "wetting of a surface by a metal: the energies of its first pseudomorphic layers", "metal": "Ag", "substrate": "Zr(0001)", "series": ["Whole layers on Zr(0001), by the metal", "Whole layers of Ag, by the substrate"], "slab": "The slab was cut from the bulk crystal, and its lowest 2 atoms are held. Its cell has 8 atoms.", "method": "Plane-wave PAW DFT, with a dipole correction, a 15×15 k-mesh and 0.15 eV of Gaussian smearing, from which the energies are extrapolated to none. r²SCAN+rVV10 (cutoff 450 eV) chose the structures. PBEsol (420 eV), rev-vdW-DF2 (420 eV) and RPBE (420 eV) relaxed those again wherever they give a value, with no wider search. Each of these has its own lattice constant, with r²SCAN+rVV10's c/a. In the DFT code each final energy had a search for lower electronic states with collinear spins, which doesn't try every magnetic order. There is no spin–orbit, zero-point or thermal term, and no vibrations were calculated. The free atom is in each method's lowest state, which needn't be the real atom's.", "search": "Each layer has one atom in the face's smallest cell. It was relaxed from each deep hollow of the best stack so far. The stacks of two and three were also built whole on the clean slab, with each layer in either of its two deepest places, and relaxed. Each method then relaxed the best again from a shifted start with no symmetry, while the other places may be saddles. The buried layer began as the first, with its atom and the substrate's top one swapped. The face's smallest cell allows nothing with a longer period, such as a slightly denser or looser layer, a dislocation, a ripple, or an alloy or antiferromagnetic order within a layer, any of which could lie lower. The clean face is unreconstructed too, which favours wetting where the real one reconstructs.", "definitions": "A layer's energy is the best stack's with it less the best without it, for each atom, over the unstrained bulk metal. If the first is negative, a whole layer is lower than large islands on this bare surface, so the metal wets it in equilibrium. If it's positive, this pseudomorphic layer alone doesn't wet.", "known_errors": "This method missed our own mark against measurements. In r²SCAN+rVV10 the first layer's sign gave the observed growth in 29 of 35 pairs, and wrongly said 'wets' in 1 and 'does not wet' in 5, while guessing that metals alone are wetted gets 29. Most of the latter misses are cobalt's. Real growth needn't be in equilibrium, and no nitride or carbide was among those pairs. On twelve of their own faces, metals' layers, which should be zero, were within 0.04 eV of it (about 1% of their cohesive energies). The smallest cell can hold a layer that isn't stable. ", "doubts": ["Some of these results are doubtful; see the notes after them."], "layers'_energies_over_the_bulk_metal_eV": {"layer 1": {"r²SCAN+rVV10": -0.31, "PBEsol": -0.37, "rev-vdW-DF2": -0.42, "RPBE": -0.52}, "layer 2": {"r²SCAN+rVV10": 0.2, "PBEsol": 0.19, "rev-vdW-DF2": 0.14, "RPBE": 0.11}, "layer 3": {"r²SCAN+rVV10": 0.23, "PBEsol": 0.21, "rev-vdW-DF2": 0.18, "RPBE": 0.14}}, "agreement_on_the_sign": {"layer 1": "all 4 methods agree", "layer 2": "all 4 methods agree", "layer 3": "all 4 methods agree"}, "first_layer's_change_of_the_surface_energy_J_per_m2": {"r²SCAN+rVV10": -0.56, "PBEsol": -0.68, "rev-vdW-DF2": -0.76, "RPBE": -0.91}, "first_layer's_binding_against_free_atoms_eV": {"r²SCAN+rVV10": 3.49, "PBEsol": 3.46, "rev-vdW-DF2": 3.19, "RPBE": 2.54}, "first_layer_buried_under_the_substrate's_top_layer_over_lying_on_it_eV": {"r²SCAN+rVV10": 0.76, "PBEsol": 0.71, "rev-vdW-DF2": 0.74, "RPBE": 0.86}, "free_atom's_unpaired_electrons": {"r²SCAN+rVV10": 1.0, "PBEsol": 1.0, "rev-vdW-DF2": 1.0, "RPBE": 1.0}, "bulk_metal_cohesive_energy_eV": {"r²SCAN+rVV10": 3.17, "PBEsol": 3.09, "rev-vdW-DF2": 2.77, "RPBE": 2.02}, "in_r²SCAN+rVV10": {"surface_cell_ang": [[3.234, 0.0], [1.617, 2.8]], "bulk_metal": "fcc, with a = 4.077 Å", "principal_strains_of_the_layers_percent": {"against its own fcc (111)": [12.2, 12.2]}, "clean_slab": {"work_function_eV": 4.08}, "with 1 layer": {"neighbours_beneath_from_the_first_layer_up": ["3 Zr at 2.94 Å, and straight above Zr at a depth of 4.79 Å"], "top_layer's_other_places_over_this_one_eV": {"3 Zr at 2.94 Å": 0.03}, "Hirshfeld_moments_from_the_first_layer_up_muB": [0.0], "top_layer's_d_band_centre_within_-10_to_8_eV_of_the_Fermi_level_eV": -4.66, "work_function_eV": 3.52, "atoms_ang": ["Zr 0.000 0.000 2.000", "Zr 3.234 1.867 4.569", "Zr 0.000 0.001 7.170", "Zr 3.233 1.870 9.744", "Zr -0.001 0.004 12.298", "Zr 3.232 1.872 14.881", "Zr -0.002 0.006 17.458", "Zr 3.232 1.874 19.978", "Ag 4.849 2.808 22.245"]}, "with 2 layers": {"neighbours_beneath_from_the_first_layer_up": ["3 Zr at 2.98 Å", "3 Ag at 2.82 Å, and straight above Zr at a depth of 6.94 Å"], "best_stack_grown_layer_by_layer_over_this_one_eV": 0.03, "Hirshfeld_moments_from_the_first_layer_up_muB": [0.0, 0.0], "top_layer's_d_band_centre_within_-10_to_8_eV_of_the_Fermi_level_eV": -4.07, "work_function_eV": 4.27, "atoms_ang": ["Zr 0.000 0.000 2.000", "Zr 3.234 1.867 4.569", "Zr -0.001 0.000 7.167", "Zr 3.232 1.868 9.743", "Zr -0.002 0.001 12.296", "Zr 3.231 1.868 14.869", "Zr -0.003 0.001 17.464", "Zr 3.231 1.868 19.954", "Ag 6.464 3.735 22.282", "Ag 9.698 5.602 24.401"]}, "with 3 layers": {"neighbours_beneath_from_the_first_layer_up": ["3 Zr at 2.99 Å", "2 Ag at 2.84 Å and 1 Ag at 2.85 Å, and straight above Zr at a depth of 6.98 Å", "3 Ag at 2.80 Å, and straight above Zr at a depth of 6.56 Å"], "best_stack_grown_layer_by_layer_over_this_one_eV": 0.02, "Hirshfeld_moments_from_the_first_layer_up_muB": [0.0, 0.0, 0.0], "top_layer's_d_band_centre_within_-10_to_8_eV_of_the_Fermi_level_eV": -4.09, "work_function_eV": 4.4, "atoms_ang": ["Zr 0.000 0.000 2.000", "Zr 3.234 1.867 4.569", "Zr -0.002 0.001 7.167", "Zr 3.231 1.868 9.744", "Zr -0.004 0.001 12.298", "Zr 3.229 1.868 14.868", "Zr -0.005 0.002 17.465", "Zr 3.229 1.869 19.967", "Ag 6.462 3.736 22.297", "Ag 9.696 5.602 24.444", "Ag 12.930 7.470 26.527"]}, "with the buried layer": {"top_atoms_ang": ["Zr 3.234 1.867 14.913", "Zr 0.000 0.000 17.411", "Ag 3.234 1.867 19.788", "Zr 6.468 3.734 22.108"]}}, "notes_on_the_results": {"doubts": ["The clean slab is magnetic in r²SCAN+rVV10 and RPBE, which may be an artefact, and the energies there include whatever of that magnetism the metal quenches."]}, "run_times": ["r²SCAN+rVV10 relaxation of a bulk metal in the DFT code, 2 runs (1 to 2 atoms): 8 to 15 s each on 8 vCPUs (AMD EPYC).", "r²SCAN+rVV10 relaxation of a clean slab (8 atoms): 281 s on 16 vCPUs (AMD EPYC).", "r²SCAN+rVV10 relaxation of whole layers, with the search for lower states, in the DFT code, 20 runs (9 to 11 atoms): 496 to 2,116 s each on 8 vCPUs (AMD EPYC, AMD EPYC 9755, Intel Xeon).", "r²SCAN+rVV10 relaxation of whole layers from a shifted start, with no symmetry, in the DFT code, 8 runs (9 to 11 atoms): 180 to 321 s each on 8 vCPUs (AMD EPYC, AMD EPYC 9755, Intel Xeon).", "PBEsol relaxation of a bulk metal in the DFT code, 2 runs (1 to 2 atoms): 8 to 10 s each on 8 vCPUs (AMD EPYC).", "PBEsol relaxation of a clean slab (8 atoms): 15 s on 16 vCPUs (AMD EPYC).", "PBEsol relaxation of whole layers, with the search for lower states, in the DFT code, 6 runs (9 to 11 atoms): 147 to 386 s each on 8 vCPUs (AMD EPYC, AMD EPYC 9755).", "PBEsol relaxation of whole layers from a shifted start, with no symmetry, in the DFT code, 6 runs (9 to 11 atoms): 79 to 168 s each on 8 vCPUs (AMD EPYC).", "rev-vdW-DF2 relaxation of a bulk metal in the DFT code, 2 runs (1 to 2 atoms): 6 to 14 s each on 8 vCPUs (AMD EPYC).", "rev-vdW-DF2 relaxation of a clean slab (8 atoms): 19 s on 16 vCPUs (AMD EPYC).", "rev-vdW-DF2 relaxation of whole layers, with the search for lower states, in the DFT code, 6 runs (9 to 11 atoms): 207 to 580 s each on 8 vCPUs (AMD EPYC, Intel Xeon).", "rev-vdW-DF2 relaxation of whole layers from a shifted start, with no symmetry, in the DFT code, 6 runs (9 to 11 atoms): 69 to 221 s each on 8 vCPUs (AMD EPYC, Intel Xeon).", "RPBE relaxation of a bulk metal in the DFT code, 2 runs (1 to 2 atoms): 8 to 9 s each on 8 vCPUs (AMD EPYC).", "RPBE relaxation of a clean slab (8 atoms): 21 s on 16 vCPUs (AMD EPYC).", "RPBE relaxation of whole layers, with the search for lower states, in the DFT code, 6 runs (9 to 11 atoms): 258 to 602 s each on 8 vCPUs (AMD EPYC, Intel Xeon).", "RPBE relaxation of whole layers from a shifted start, with no symmetry, in the DFT code, 6 runs (9 to 11 atoms): 139 to 513 s each on 8 vCPUs (AMD EPYC, Intel Xeon).", "r²SCAN+rVV10 single point of a clean slab, with the search for lower states, in the DFT code (8 atoms): 159 s on 16 vCPUs (AMD EPYC).", "r²SCAN+rVV10 states of a free atom in the DFT code (1 atoms): 28 s on 8 vCPUs (AMD EPYC).", "PBEsol single point of a clean slab, with the search for lower states, in the DFT code (8 atoms): 40 s on 16 vCPUs (AMD EPYC).", "PBEsol states of a free atom in the DFT code (1 atoms): 9 s on 8 vCPUs (AMD EPYC).", "rev-vdW-DF2 single point of a clean slab, with the search for lower states, in the DFT code (8 atoms): 49 s on 16 vCPUs (AMD EPYC).", "rev-vdW-DF2 states of a free atom in the DFT code (1 atoms): 23 s on 8 vCPUs (AMD EPYC).", "RPBE single point of a clean slab, with the search for lower states, in the DFT code (8 atoms): 95 s on 16 vCPUs (AMD EPYC).", "RPBE states of a free atom in the DFT code (1 atoms): 10 s on 8 vCPUs (AMD EPYC)."]}